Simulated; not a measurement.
{"formula": "YNb6Cl18", "space_group": "R-3", "property": "Bader charges", "method": {"name": "r²SCAN+rVV10, with Bader's analysis of the density", "program": "our DFT code", "known_error": "In our tests on over 100 crystals, our DFT code's and VASP's mean charges of an element differed by 0.01 e in the median, and by about 0.3 e at most, in perchlorates, where our DFT code's match a calculation with all the electrons."}, "notes": ["Sites are numbered by element in the order of the structure's list, and are given only where an element's atoms differ by 0.05 e or more.", "A Bader charge is not an oxidation state: in a salt it's usually smaller, and in an alloy it also counts how the atoms share the space.", "Our own script averages the atoms' charges, and gives any maximum of the density on a bond between two like atoms of a non-metal or metalloid to those atoms.", "The remaining notes are on the crystal's structure and ground state.", "r²SCAN+rVV10 can choose the wrong magnetic order, or give one to a crystal that really has none."], "caution": "The crystal's structure or ground state is in some doubt; see the notes after the results.", "structure": {"cell": {"a": 9.245, "c": 25.33}, "sites": [["Y", "3a", 0, 0, 0], ["Nb", "18f", 0.0403, 0.2009, 0.5476], ["Cl", "18f", 0.0352, 0.2498, 0.9402], ["Cl", "18f", 0.0464, 0.2327, 0.3898], ["Cl", "18f", 0.056, 0.2469, 0.1673]], "relaxed_in": "r²SCAN+rVV10", "starting_structure": "a guess, made by putting other elements into another crystal's structure, and relaxing or resizing it with learned potentials"}, "values": {"mean_charges_e": {"Y": 2.19, "Nb": 1.46, "Cl": -0.61}, "charges_of_unlike_sites_e": {"Cl1": -0.69, "Cl2": -0.56, "Cl3": -0.56}, "mean_basin_volumes_Å3": {"Y": 14.0, "Nb": 13.6, "Cl": 27.5}}, "ground_state": {"method": "r²SCAN+rVV10", "program": "our DFT code", "energy_above_hull_meV_per_atom": 2, "magnetic_order": "ferromagnetic", "kind_of_order_is_decided_in_this_method": false}, "notes_on_the_results": {"notes": ["The basins leave out 6% of the cell, where the density is under 0.001 electrons per bohr³.", "The remaining notes are on the crystal's structure and ground state.", "In r²SCAN+rVV10, a gap as narrow as this crystal's is often half the real one, or less."]}, "run_times": {"this_property": ["Our DFT code, r²SCAN+rVV10 single point with Bader charges (25 atoms, 4×4×4 k-mesh, spin-polarised): 78 s on 16 vCPUs (Intel Xeon)."]}}